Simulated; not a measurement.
{"film": "amorphous In–Ga–Zn oxide (In:Ga:Zn = 1:3:6)", "defect": "two H in an oxygen vacancy", "series": "Pairs of H in oxygen vacancies in amorphous In–Ga–Zn oxide (In:Ga:Zn = 1:3:6), from site to site", "method": "Plane-wave PAW DFT in our DFT code, at the one k-point (¼, ¼, ¼) and at the film's own fixed lattice. r²SCAN found the structures, with the middle of a smooth cutoff at 330 eV in the searches and then at 540 eV. HSE06, DD-PBE0 and HISS are single points at those structures, at 510 eV. DD-PBE0 has 1/ε∞ = 0.288 of exact exchange, by the film's calculated ε∞, and HISS is a double range-separated hybrid. An even number of electrons was relaxed without spin, and then tested for a lower magnetic state in r²SCAN, but in the hybrids only at saddles with a narrow gap. \"HSE06, relaxed\" is no single point, but has each structure converged again in HSE06. At each charge DFT relaxed starting structures about the site, and for a full shell that stayed there a learned potential proposed more. The lowest form at the site was taken, which needn't be the lowest in the cell. Where hops were searched, it then settled, step by step, into any lower minimum that it reaches with its electrons kept, either over less than 0.2 eV or, if that minimum is no hop away, by a way no higher than its lowest hop. Values are for the settled form unless they say otherwise. At charge 0 only forms with both H on metals were searched, and others may lie lower. At +2, which was searched less widely, the pair is H₂, or one H on metal with a hydroxyl near it. A hop moves an O or H by over 1.5 Å to another site, or changes what an H is bonded to. It keeps any trapped electrons at every minimum and saddle on its way, and in r²SCAN has a barrier back of at least 0.15 eV. Its barrier is r²SCAN's highest saddle over the start, with no zero-point energy or correction for images. Where it has several, those within 0.1 eV of that one were tested too, and some lower ones, as where its prefactor is large. Its rate adds the waiting time over any of them that lengthens the wait by a quarter or more in some method. An untested one may still be the slowest. A rate is along that one way, and counts no time in any minimum but the start. A hop's end may fall further. A single hop may be undone, so these aren't the activation energies of diffusion. Climbing-image nudged elastic bands (NEBs) ran towards the likeliest neighbouring minima. A saddle was sought at each hump, and any that converged was relaxed down both sides, until saddles, or NEBs with no hump, joined the two ends, or a few rounds had run. The lowest hops found are given, with each sort of end in turn. Rates are from harmonic transition-state theory with quantum modes and no thermal expansion, times Skodje and Truhlar's tunnelling factor for a parabolic barrier. A prefactor is one saddle's rate divided by exp(−barrier/kT), so it includes the zero-point energy, which the barrier leaves out. Every method's rate has r²SCAN's prefactor, in which any other mode within 15 cm⁻¹ of zero counts as 15. The modes are the whole cell's, at the lower cutoff. Structures and charges are r²SCAN's. In, Ga and Zn count as bonded to O within 2.65, 2.35 and 2.5 Å, and to H within 2.45, 2.2 and 2.25. A bond to O is broken or made if it passes that by 0.15 Å on both sides. Coordinates are in Å from the O, the vacant site, the H or the middle of two H.", "film's_making": "The film is modelled by 8 cubic, periodic and stoichiometric cells of 154 atoms, with no surface and no hydrogen of their own. A learned potential cooled each from a melt, at 10 K/ps from 1,900 to 700 K, at no pressure. r²SCAN relaxed the cells to zero pressure, though a cube keeps a shear stress of about 1 GPa, and aged them: it put a vacancy (neutral, and +2) or a proton at each O, or a hydride beside each metal atom, relaxed, undid that and relaxed again, and kept any form that was over 0.04 eV lower with no O–O or metal–metal bond. A wider search can still find lower ones. A sputtered or ALD film isn't made so, and its structure may differ.", "known_errors": "At 34 sites r²SCAN's search was repeated with twice the effort and another seed. Of their 50 lowest barriers, 37 stayed within 0.05 eV. The rest moved by a median of 24%, and three several-fold, mostly as the defect began in another form. At the full cutoff and with opposite finite differences, 12 hops' r²SCAN prefactors moved by 0.08 of a decade (root mean square; 20%), but the harmonic approximation itself wasn't tested. Converged again in cells eight times as large, in r²SCAN at the lower cutoff, 61 barriers moved by 0.10 eV (root mean square; 12% of their mean), and most where the defect rearranges the film widely. Nine more had saddles whose filled level lay over r²SCAN's conduction edge or within 0.3 eV of it, and at least four of those ionised. Even with their electrons kept at the defect, the nine fell by 25% on average (17% in HSE06 at those structures), and two by over 75%. At the same structures, 31 r²SCAN barriers differed in VASP by 0.05 eV (root mean square; 6%). Against the RPA at the same structures, 36 barriers of defects with H were on average 12% lower in r²SCAN, and 7 to 8% in HSE06 and DD-PBE0, while HISS's scattered by 12%. For 24 of bare vacancies, the root mean square difference was 5% in HSE06 and DD-PBE0, 10% in r²SCAN and 14% in HISS.", "lab_check": "We found no measured barrier or rate that is known to be this defect's, so these values are unchecked. Models of films' anneals and transistors' drift that were built on like calculations have missed their tests against measurements.", "cell": {"atoms": "In7 Ga21 Zn42 O84", "side_Å": 12.53, "film's_density_g/cm³": 5.44}, "site": "cell 1, site 139 (InGaZn), an O that was chosen at random, apart from its cell's others", "charges": [{"charge": "0", "start": {"vacant_O_site_in_the_perfect_film": {"its_metals_(and_how_many_O_each_has)": "Ga at 1.83 Å (4 O), Zn at 2.04 Å (4 O), In at 2.13 Å (5 O)", "Bader_charge_e": -1.27, "electron's_potential_energy_over_the_mean_at_O_eV": 0.09}, "hydrogen_is": "two H on metals", "hydrogen": [{"nearest_O_Å": 2.723, "its_metals": "Ga at 1.53 Å (3 O)", "other_H_Å": 2.009, "Bader_charge_e": -0.37}, {"nearest_O_Å": 2.61, "its_metals": "Zn at 1.72 Å (3 O), In at 1.83 Å (4 O)", "other_H_Å": 2.009, "Bader_charge_e": -0.39}]}, "search": "31 relaxations at neighbouring places, 18 NEBs and 22 saddles", "hops": [{"hop": "from two H on metals to one H on metal and a hydroxyl", "saddles_on_the_way": 1, "H_moves_Å": [1.16, 0.17], "film's_change": {"furthest_move": "O by 0.62 Å", "move_over_0.5_Å": "2 O and 1 Zn", "bonds_broken": "2 Zn–O", "bonds_made": "1 Zn–O"}, "saddle": {"its_unstable_mode_moves_most": "H", "hydrogen": [{"nearest_O_Å": 1.302, "next_O_Å": 2.7, "between_those_O_Å": 3.31, "nearest_O's_metals": "Ga at 1.93 Å (4 O), Zn at 2.04 Å (4 O), In at 2.24 Å (5 O)", "its_metals": "Ga at 1.79 Å (3 O)", "other_H_Å": 2.596, "Bader_charge_e": 0.15}, {"nearest_O_Å": 2.649, "its_metals": "Zn at 1.73 Å (3 O), In at 1.84 Å (4 O)", "other_H_Å": 2.596, "Bader_charge_e": -0.4}], "atoms_within_3.5_Å_of_the_moving_H_xyz": "H 0.00 0.00 0.00; O -0.33 0.69 -1.05; Ga 1.01 -0.36 1.44; Zn 1.04 2.04 -0.37; Ga -1.96 1.51 -0.43; H -1.53 -1.62 1.33; O 2.11 1.28 1.10; In -1.56 -0.81 -2.18; O -2.74 -0.19 -0.55; O -1.33 2.42 1.04; O 2.49 -1.53 1.09; O 1.02 -0.20 3.33", "imaginary_wavenumber_cm⁻¹": 1206}, "end": {"hydrogen_is": "one H on metal and a hydroxyl", "hydrogen": [{"nearest_O_Å": 1.002, "next_O_Å": 2.62, "between_those_O_Å": 2.61, "nearest_O's_metals": "Ga at 2.00 Å (5 O), Zn at 2.12 Å (4 O), In at 2.33 Å (5 O)", "other_H_Å": 2.796, "Bader_charge_e": 0.5}, {"nearest_O_Å": 2.539, "its_metals": "Zn at 1.70 Å (3 O), In at 1.84 Å (4 O)", "other_H_Å": 2.796, "Bader_charge_e": -0.4}], "trapped_electrons": {"of_the_highest_filled_level": "Ga with 3 O has 33% (and gains 0.98 e)"}}, "end_over_the_start_eV": {"r²SCAN": 0.73, "HSE06": 0.78, "DD-PBE0": 0.85, "HISS": 1.03, "HSE06, relaxed": 0.77}, "barrier_eV": {"r²SCAN": 1.0, "HSE06": 1.07, "DD-PBE0": 1.12, "HISS": 1.27, "HSE06, relaxed": 1.06}, "barrier's_range_across_methods": {"eV": 0.28, "percent_of_their_mean": 25}, "repeats": [{"method": "Exact exchange with RPA correlation in our DFT code, on r²SCAN's orbitals, with a screening cutoff of 200 eV and at the same k-point and structures. The program warns of so coarse a mesh, but in one InGaZnO₄ cell a 2×2×2 one moved a level and two barriers by under 0.01 eV (about 1% of a barrier).", "barrier_eV": 1.29}], "zero-point_change_eV": -0.08, "rates": {"100 °C": {"prefactor_THz": 240.0, "log10_of_the_rate_per_second": {"HSE06": 0.0, "DD-PBE0": -0.8, "HISS": -2.8, "HSE06, relaxed": 0.0}, "range_in_decades": 2.9, "H's_rate_over_D's": 3.6}, "250 °C": {"prefactor_THz": 82.0, "log10_of_the_rate_per_second": {"HSE06": 3.7, "DD-PBE0": 3.1, "HISS": 1.6, "HSE06, relaxed": 3.7}, "range_in_decades": 2.0, "H's_rate_over_D's": 2.3}, "400 °C": {"prefactor_THz": 52.0, "log10_of_the_rate_per_second": {"HSE06": 5.7, "DD-PBE0": 5.3, "HISS": 4.2, "HSE06, relaxed": 5.8}, "range_in_decades": 1.6, "H's_rate_over_D's": 1.9}}, "notes": ["At the saddle, in r²SCAN, the highest filled level lies over the conduction edge or within 0.3 eV of it, so in a larger cell the band may take its electrons.", "At the end, in r²SCAN, the highest filled level lies over the conduction edge or within 0.3 eV of it, so in a larger cell the band may take its electrons."]}, {"hop": "H moves among the metals", "saddles_on_the_way": 1, "H_moves_Å": [0.93, 3.55], "film's_change": {"furthest_move": "Zn by 0.97 Å", "move_over_0.5_Å": "2 Zn and 2 O", "bonds_broken": "3 Zn–O"}, "saddle": {"its_unstable_mode_moves_most": "H", "hydrogen": [{"nearest_O_Å": 2.721, "its_metals": "Ga at 1.58 Å (3 O)", "other_H_Å": 2.859, "Bader_charge_e": -0.41}, {"nearest_O_Å": 2.543, "its_metals": "Zn at 1.55 Å (3 O)", "other_H_Å": 2.859, "Bader_charge_e": -0.37}], "atoms_within_3.5_Å_of_the_moving_H_xyz": "H 0.00 0.00 0.00; Zn -1.08 -0.28 1.08; O -0.90 0.44 -2.34; O 2.12 -0.08 -1.57; O -0.05 -0.62 2.72; O -2.34 -1.55 -0.06; H -0.35 2.52 1.30; Ga 0.78 -0.19 -2.82; Zn -1.69 -1.52 -1.99; O 2.48 1.61 0.97; Zn 2.70 -1.58 -0.44; Zn 0.66 -2.27 2.25; Ga 3.11 1.18 -0.73; Ga 1.19 2.80 1.57; O -2.79 0.20 2.05", "imaginary_wavenumber_cm⁻¹": 121}, "end": {"hydrogen_is": "two H on metals", "hydrogen": [{"nearest_O_Å": 2.639, "its_metals": "Ga at 1.60 Å (3 O), In at 2.37 Å (5 O)", "other_H_Å": 3.877, "Bader_charge_e": -0.42}, {"nearest_O_Å": 2.584, "its_metals": "Zn at 1.67 Å (3 O), Zn at 1.89 Å (3 O)", "other_H_Å": 3.877, "Bader_charge_e": -0.45}]}, "end_over_the_start_eV": {"r²SCAN": 0.6, "HSE06": 0.76, "DD-PBE0": 0.8, "HISS": 0.9, "HSE06, relaxed": 0.72}, "barrier_eV": {"r²SCAN": 1.02, "HSE06": 1.21, "DD-PBE0": 1.26, "HISS": 1.36, "HSE06, relaxed": 1.19}, "barrier's_range_across_methods": {"eV": 0.34, "percent_of_their_mean": 28}, "zero-point_change_eV": -0.09, "rates": {"100 °C": {"prefactor_THz": 1400.0, "log10_of_the_rate_per_second": {"r²SCAN": 1.3, "HSE06": -1.2, "DD-PBE0": -1.8, "HISS": -3.3, "HSE06, relaxed": -0.9}, "range_in_decades": 4.6, "H's_rate_over_D's": 1.5}, "250 °C": {"prefactor_THz": 940.0, "log10_of_the_rate_per_second": {"r²SCAN": 5.1, "HSE06": 3.3, "DD-PBE0": 2.9, "HISS": 1.8, "HSE06, relaxed": 3.5}, "range_in_decades": 3.3, "H's_rate_over_D's": 1.4}, "400 °C": {"prefactor_THz": 780.0, "log10_of_the_rate_per_second": {"r²SCAN": 7.2, "HSE06": 5.8, "DD-PBE0": 5.5, "HISS": 4.7, "HSE06, relaxed": 6.0}, "range_in_decades": 2.5, "H's_rate_over_D's": 1.3}}}, {"hop": "from two H on metals to H₂", "saddles_on_the_way": 1, "H_moves_Å": [2.59, 2.46], "film's_change": {"furthest_move": "Zn by 0.62 Å", "move_over_0.5_Å": "1 Zn and 1 In", "bonds_broken": "2 Zn–O", "bonds_made": "1 Zn–O"}, "saddle": {"its_unstable_mode_moves_most": "H", "hydrogen": [{"nearest_O_Å": 2.816, "its_metals": "Ga at 1.93 Å (3 O), Zn at 2.18 Å (3 O)", "other_H_Å": 0.933, "Bader_charge_e": 0.03}, {"nearest_O_Å": 2.565, "its_metals": "Zn at 1.66 Å (3 O)", "other_H_Å": 0.933, "Bader_charge_e": -0.25}], "atoms_within_3.5_Å_of_the_moving_H_xyz": "H 0.00 0.00 0.00; H -0.57 -0.56 -0.48; Ga 1.52 1.01 0.65; Zn -0.97 -1.91 0.40; O -2.04 1.33 -1.41; O 0.30 -2.27 1.77; O 3.05 -0.07 0.18; In -2.25 0.66 1.98; O -0.37 -1.20 -2.97; O -2.63 -1.39 1.46; In -0.87 0.78 -3.12; O 0.17 2.51 -2.38; O 1.82 1.54 2.53", "imaginary_wavenumber_cm⁻¹": 538}, "end": {"hydrogen_is": "H₂", "hydrogen": [{"nearest_O_Å": 2.35, "its_metals": "Zn at 2.06 Å (3 O)", "other_H_Å": 0.76, "Bader_charge_e": -0.05}, {"nearest_O_Å": 2.028, "its_metals": "Zn at 2.19 Å (3 O)", "other_H_Å": 0.76, "Bader_charge_e": 0.04}], "trapped_electrons": {"of_the_highest_filled_level": "Ga with 3 O has 23% (and gains 0.68 e), In with 4 O has 16% (and gains 0.49 e)", "closest_of_those_metals": "Ga–In at 3.12 Å, against 3.60 in the perfect film"}}, "end_over_the_start_eV": {"r²SCAN": 0.83, "HSE06": 0.98, "DD-PBE0": 1.08, "HISS": 1.32, "HSE06, relaxed": 0.98}, "barrier_eV": {"r²SCAN": 1.58, "HSE06": 1.81, "DD-PBE0": 1.9, "HISS": 2.12, "HSE06, relaxed": 1.8}, "barrier's_range_across_methods": {"eV": 0.54, "percent_of_their_mean": 29}, "zero-point_change_eV": -0.11, "rates": {"100 °C": {"prefactor_THz": 4300.0, "log10_of_the_rate_per_second": {"HSE06": -8.7, "DD-PBE0": -10.1, "HISS": -12.9, "HSE06, relaxed": -8.7}, "range_in_decades": 4.3, "H's_rate_over_D's": 2.2}, "250 °C": {"prefactor_THz": 2300.0, "log10_of_the_rate_per_second": {"HSE06": -2.0, "DD-PBE0": -3.0, "HISS": -5.0, "HSE06, relaxed": -2.0}, "range_in_decades": 3.0, "H's_rate_over_D's": 1.8}, "400 °C": {"prefactor_THz": 1700.0, "log10_of_the_rate_per_second": {"HSE06": 1.7, "DD-PBE0": 1.0, "HISS": -0.6, "HSE06, relaxed": 1.7}, "range_in_decades": 2.4, "H's_rate_over_D's": 1.6}}, "notes": ["At the saddle, in r²SCAN, the highest filled level lies over the conduction edge or within 0.3 eV of it, so in a larger cell the band may take its electrons.", "Its prefactor is unusually large, as the modes are much softer at the saddle. The harmonic rate may be too high."]}]}], "note_on_the_runs": "A run of rough relaxations has up to four, with the time of all and the steps of the longest.", "run_times": ["rough r²SCAN relaxations of a search, in our DFT code, 8 runs (155 atoms): 220 to 559 s each on 8 vCPUs (AMD EPYC, Intel Xeon).", "rough r²SCAN bands, with their saddles and descents, in our DFT code, 18 runs (155 atoms): 204 to 1,860 s each on 8 vCPUs (AMD EPYC, Intel Xeon).", "r²SCAN saddle search and single point, in our DFT code, 3 runs (155 atoms): 223 to 239 s each on 8 vCPUs (AMD EPYC).", "single points in HSE06, DD-PBE0, HISS, with the search for lower states, in our DFT code, 5 runs (155 atoms): 1,091 to 5,615 s each on 16 vCPUs (AMD EPYC, Intel Xeon).", "HSE06 saddle search and single point, in our DFT code, 3 runs (155 atoms): 562 to 1,006 s each on 16 vCPUs (AMD EPYC, Intel Xeon).", "r²SCAN relaxation and single point, in our DFT code, 3 runs (155 atoms): 187 to 199 s each on 8 vCPUs (AMD EPYC).", "HSE06 relaxation and single point, in our DFT code, 3 runs (155 atoms): 452 to 1,143 s each on 16 vCPUs (AMD EPYC, Intel Xeon).", "the whole cell's rough r²SCAN force constants, by finite differences, in our DFT code, 4 runs (155 atoms): 9,960 to 12,956 s each on 4 vCPUs (AMD EPYC).", "single points in HSE06, DD-PBE0, HISS, with the search for lower states, in our DFT code (155 atoms): 56 s on one H100.", "single point with r²SCAN, then the RPA, in our DFT code, 2 runs (155 atoms): 77 to 78 s each on one H100."]}